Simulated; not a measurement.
{"material": "P6₃mc BeO(10-10) on C2/m PaOBr₃(001)", "family": "junctions of semiconductors and insulators", "design": {"substrate": "PaOBr3", "film": "BeO", "fit": 1}, "method": "One abrupt interface between two stoichiometric slabs in vacuum, at 0 K, with the film strained to the substrate. Indices are on the axes of each space group's standard setting. Each crystal was relaxed beforehand in r²SCAN+rVV10 in VASP. The learned potential PET-MAD ranked its faces and endings, and with D3 chose the arrangement, and but for magnetic metals and some other magnets set the film's thinning and inner displacements and each slab's far face, which DFT holds as they are. r²SCAN+rVV10 in our DFT code (PAW, 480 eV, dipole correction) relaxed up to 6 Å on each side of the interface, and the same atoms of each slab alone, for up to three pairs of endings. The values are those of the pair with the highest work of separation less the cost of its two cuts, which is the potential's less what the bare slabs gain in DFT. Band edges are those of the unstrained bulk crystals in HSE06, plus any spin–orbit shift from r²SCAN in VASP, lined up by the atoms' potentials in each slab's middle, and followed to the interface along any field there.", "check_against_measurements": {"summary": "The valence offsets were compared with published measurements on 103 pairs, whatever face was measured, and the conduction offsets on 40, many of them derived from measured gaps. They were 0.91 and 0.93 eV off (root mean square). Half of the valence offsets were within 0.38 eV, but 19 missed by over 1 eV, and the worst by 3.9 eV. Sorted afterwards, those with a face that is said to be made neutral by a partly filled plane, or with a warning of a field, did no better than predicting no change, and those with a gap of over 6 eV were about 1.2 eV off. The work and the dipole are unchecked. About a fifth of the library was added after this comparison: most of its magnets, ordered alloys and semimetals, every crystal of over 24 atoms, and those with Pr, Nd or a noble gas.", "properties": {"valence offset": {"bar": "missed, with a mean error in a change of 0.92 eV, against a bar of 0.35 and 1.76 for predicting no change", "least_change_taken_as_resolved": "0.95 eV"}, "conduction offset": {"bar": "missed, with a mean error in a change of 0.70 eV, against a bar of 0.35 and 1.42 for predicting no change", "least_change_taken_as_resolved": "0.95 eV"}}}, "warnings": ["Nothing tests how far the two crystals would react in time, or whether this interface could be grown. Other faces, endings or oxygen contents can give very different values."], "substrate": {"formula": "PaOBr3", "space_group": "C2/m", "lattice_lengths_A": [17.25, 3.999, 9.626], "face": "(001)", "cells_in_the_ending": 1, "outer_planes_before_relaxing": "Br, PaBr at 2.0 Å, Br at 2.2 Å", "on_the_relaxed_bare_face": "each element's outermost atom lies at a depth of 0.0 Å for Br, 2.2 Å for Pa and 3.0 Å for O", "hse06_gap_eV": 2.8, "r2scan_rvv10_gap_without_spin_orbit_coupling_eV": 2.04, "spin_orbit_coupling_included": true, "bare_ionisation_energy_eV": 7.63, "bare_electron_affinity_eV": 4.83}, "film": {"formula": "BeO", "space_group": "P6_3mc", "lattice_lengths_A": [2.689, 2.689, 4.366], "face": "(10-10)", "cells_in_the_ending": 1, "outer_planes_before_relaxing": "BeO, BeO at 0.8 Å, BeO at 2.3 Å", "on_the_relaxed_bare_face": "each element's outermost atom lies at a depth of 0.0 Å for O and 0.2 Å for Be", "note": "The lattice lengths are the unstrained crystal's, and the bare levels the strained film's.", "hse06_gap_eV": 9.59, "r2scan_rvv10_gap_without_spin_orbit_coupling_eV": 8.51, "spin_orbit_coupling_included": false, "bare_ionisation_energy_eV": 8.51, "bare_electron_affinity_eV": -1.08}, "fit": "6 cells of BeO(10-10) on 2 of PaOBr₃(001), with [1-210] along [010], in 69.0 Å² and 228 atoms; the film is strained by +2.9% and −4.8% in the plane and +0.6% along its normal", "values": {"valence_offset_eV": -0.41, "conduction_offset_eV": 6.38, "work_of_separation_J_per_m2": 0.18, "shortest_distance_across_A": 2.81, "interface_dipole_eV": 0.47, "alignment": "straddling (type I), with the lower conduction edge in PaOBr₃ and the higher valence edge in PaOBr₃"}, "standard_errors": {}, "definitions": {"valence_offset_eV": "The film's valence edge less the substrate's.", "conduction_offset_eV": "The film's conduction edge less the substrate's.", "work_of_separation_J_per_m2": "The energy to part the interface into two relaxed slabs, with the film still strained.", "shortest_distance_across_A": "The shortest distance between an atom of the substrate and one of the film.", "interface_dipole_eV": "How far joining raises the film's levels against the substrate's, from where a common vacuum level puts them."}, "search": ["the learned potential PET-MAD, with D3's dispersion, relaxed 32 placings, and has a work of separation of 0.27 J/m² for this one", "PaOBr₃ ends, before relaxing and in one cell of its face, in Br, PaBr at 2.0 Å, Br at 2.2 Å", "BeO ends, before relaxing and in one cell of its face, in BeO, BeO at 0.8 Å, BeO at 2.3 Å"], "other_endings": [], "bonding": "shortest distance across 2.81 Å (Be–Br, the film's atom first); contacts within 1.17 times their covalent radii and 0.7 Å of both atoms' shortest: none", "structure": {"cell_A": [[-7.998, 0.0, 0.0], [-1.999, -8.625, 0.0], [0.0, 0.0, 56.0]], "symbols": "Br Br Pa Br O O Br Pa Br Br Br Br Pa Br O O Br Pa Br Br Br Br Pa Br O O Br Pa Br Br Br Br Pa Br O O Br Pa Br Br Br Br Pa Br O O Br Pa Br Br Br Br Pa Br O O Br Pa Br Br Be O Be O Be O Be O Be O Be O Be O Be O Be O Be O Be O Be O Be O Be O Be O Be O Be O Be O Be O Be O Be O Be O Be O Be O Be O Be O Be O Be O Be O Be O Be O Be O Be O Be O Be O Be O Be O Be O Be O Be O Be O Be O Be O Be O Be O Be O Be O Be O Be O Be O Be O Be O Be O Be O Be O Be O Be O Be O Be O Be O Be O Be O Be O Be O Be O Be O Be O Be O Be O Be O Be O Be O Be O Be O Be O Be O Be O Be O Be O Be O Be O Be O Be O Be O", "substrate_atoms": 60, "positions_from_the_learned_potential_A": [[-4.0, -6.73, 7.11], [-4.0, -0.9, 9.12], [-6.01, -6.86, 9.32], [-5.99, -4.19, 9.43], [-4.0, -6.89, 10.19], [-6.0, -7.03, 11.73], [-6.0, -1.13, 12.53], [-4.0, -7.09, 12.62], [-4.0, -4.44, 12.9], [-6.0, -7.22, 14.77], [-4.0, -2.17, 15.8], [-6.0, -4.94, 17.67], [-6.0, -2.3, 17.95], [-4.0, -8.26, 18.04], [-4.0, -2.33, 18.83], [-6.0, -2.55, 20.25], [-4.0, -5.25, 21.04], [-4.0, -2.59, 21.13], [-6.0, -8.57, 21.41], [-6.0, -2.72, 23.28], [-6.0, -6.29, 24.31], [-6.0, -0.44, 26.18], [-4.0, -6.42, 26.46], [-4.0, -3.76, 26.55], [-6.0, -6.48, 27.37], [-3.99, -6.67, 28.91], [-3.99, -0.92, 29.28], [-6.0, -6.92, 29.71], [-6.0, -4.4, 30.65], [-4.04, -7.63, 31.82], [-8.0, -6.73, 7.11], [-8.0, -0.9, 9.12], [-2.01, -6.86, 9.32], [-1.99, -4.19, 9.43], [-8.0, -6.89, 10.19], [-2.0, -7.03, 11.73], [-2.0, -1.13, 12.53], [-8.0, -7.09, 12.62], [-8.0, -4.44, 12.9], [-2.0, -7.22, 14.77], [-8.0, -2.17, 15.8], [-2.0, -4.94, 17.67], [-2.0, -2.3, 17.95], [-8.0, -8.26, 18.04], [-8.0, -2.33, 18.83], [-2.0, -2.55, 20.25], [-8.0, -5.25, 21.04], [-8.0, -2.59, 21.13], [-2.0, -8.57, 21.41], [-2.0, -2.72, 23.28], [-2.0, -6.29, 24.31], [-2.0, -0.44, 26.18], [-8.0, -6.42, 26.46], [-8.0, -3.76, 26.55], [-2.0, -6.48, 27.37], [-8.01, -6.67, 28.9], [-8.0, -0.91, 29.32], [-2.0, -6.9, 29.73], [-1.98, -4.37, 30.64], [-7.96, -7.66, 31.81], [-8.77, -4.8, 48.64], [-0.9, -3.33, 48.89], [-2.25, -2.8, 48.23], [-2.42, -1.16, 48.14], [-2.1, -4.93, 46.53], [-2.24, -3.32, 46.57], [-0.93, -2.79, 45.8], [-1.08, -1.16, 45.78], [-8.76, -4.94, 44.23], [-0.9, -3.31, 44.24], [-2.26, -2.78, 43.45], [-2.4, -1.15, 43.44], [-2.1, -4.94, 41.89], [-2.24, -3.31, 41.9], [-0.93, -2.78, 41.11], [-1.07, -1.15, 41.1], [-8.76, -4.94, 39.55], [-0.9, -3.31, 39.56], [-2.26, -2.78, 38.77], [-2.4, -1.15, 38.75], [-2.09, -4.95, 37.19], [-2.24, -3.31, 37.22], [-3.6, -2.77, 36.47], [-3.74, -1.16, 36.43], [-8.75, -4.95, 34.77], [-0.92, -3.31, 34.86], [-2.27, -2.65, 34.35], [-2.4, -1.18, 34.12], [-6.44, -0.49, 48.64], [-8.56, -7.64, 48.89], [-1.92, -7.11, 48.23], [-2.08, -5.47, 48.14], [-7.76, -0.62, 46.53], [-1.9, -7.63, 46.57], [-8.59, -7.11, 45.8], [-8.74, -5.47, 45.78], [-6.43, -0.63, 44.23], [-8.57, -7.62, 44.24], [-1.93, -7.1, 43.45], [-2.07, -5.46, 43.44], [-7.76, -0.63, 41.89], [-1.9, -7.62, 41.9], [-8.59, -7.1, 41.11], [-8.74, -5.46, 41.1], [-6.43, -0.63, 39.55], [-8.57, -7.62, 39.56], [-1.93, -7.1, 38.77], [-2.07, -5.46, 38.75], [-7.76, -0.63, 37.19], [-1.91, -7.63, 37.23], [-3.27, -7.08, 36.46], [-3.4, -5.47, 36.44], [-6.42, -0.63, 34.78], [-8.58, -7.62, 34.89], [-1.94, -6.96, 34.37], [-2.07, -5.49, 34.12], [-6.1, -4.8, 48.64], [-6.23, -3.33, 48.89], [-7.58, -2.8, 48.23], [-7.75, -1.16, 48.14], [-7.43, -4.93, 46.53], [-7.57, -3.32, 46.57], [-6.26, -2.79, 45.8], [-6.41, -1.16, 45.78], [-6.1, -4.94, 44.23], [-6.24, -3.31, 44.24], [-7.59, -2.78, 43.45], [-7.74, -1.15, 43.44], [-7.43, -4.94, 41.89], [-7.57, -3.31, 41.9], [-6.26, -2.78, 41.11], [-6.4, -1.15, 41.1], [-6.1, -4.94, 39.55], [-6.24, -3.31, 39.56], [-7.59, -2.78, 38.77], [-7.74, -1.15, 38.75], [-7.43, -4.95, 37.19], [-7.57, -3.31, 37.22], [-0.93, -2.77, 36.47], [-1.07, -1.16, 36.43], [-6.09, -4.95, 34.79], [-6.25, -3.31, 34.87], [-7.6, -2.65, 34.35], [-7.73, -1.18, 34.11], [-3.77, -0.49, 48.64], [-5.9, -7.64, 48.89], [-7.25, -7.11, 48.23], [-7.42, -5.47, 48.14], [-5.1, -0.62, 46.53], [-7.23, -7.63, 46.57], [-5.93, -7.11, 45.8], [-6.07, -5.47, 45.78], [-3.76, -0.63, 44.23], [-5.9, -7.62, 44.24], [-7.26, -7.1, 43.45], [-7.4, -5.46, 43.44], [-5.1, -0.63, 41.89], [-7.24, -7.62, 41.9], [-5.93, -7.1, 41.11], [-6.07, -5.46, 41.1], [-3.76, -0.63, 39.55], [-5.9, -7.62, 39.56], [-7.26, -7.1, 38.77], [-7.4, -5.46, 38.75], [-5.09, -0.63, 37.19], [-7.24, -7.63, 37.22], [-8.59, -7.08, 36.47], [-8.74, -5.47, 36.44], [-3.75, -0.63, 34.76], [-5.92, -7.62, 34.83], [-7.29, -6.97, 34.27], [-7.4, -5.47, 34.14], [-3.44, -4.8, 48.64], [-3.57, -3.33, 48.89], [-4.92, -2.8, 48.23], [-5.08, -1.16, 48.14], [-4.77, -4.93, 46.53], [-4.9, -3.32, 46.57], [-3.59, -2.79, 45.8], [-3.74, -1.16, 45.78], [-3.43, -4.94, 44.23], [-3.57, -3.31, 44.24], [-4.93, -2.78, 43.45], [-5.07, -1.15, 43.44], [-4.76, -4.94, 41.89], [-4.9, -3.31, 41.9], [-3.6, -2.78, 41.11], [-3.74, -1.15, 41.1], [-3.43, -4.94, 39.55], [-3.57, -3.31, 39.56], [-4.93, -2.78, 38.77], [-5.07, -1.15, 38.75], [-4.76, -4.95, 37.19], [-4.91, -3.31, 37.22], [-6.27, -2.77, 36.47], [-6.4, -1.16, 36.43], [-3.42, -4.96, 34.78], [-3.58, -3.32, 34.87], [-4.94, -2.65, 34.36], [-5.07, -1.18, 34.12], [-1.1, -0.49, 48.64], [-3.23, -7.64, 48.89], [-4.58, -7.11, 48.23], [-4.75, -5.47, 48.14], [-2.43, -0.62, 46.53], [-4.57, -7.63, 46.57], [-3.26, -7.11, 45.8], [-3.41, -5.47, 45.78], [-1.1, -0.63, 44.23], [-3.24, -7.62, 44.24], [-4.6, -7.1, 43.45], [-4.74, -5.46, 43.44], [-2.43, -0.63, 41.89], [-4.57, -7.62, 41.9], [-3.26, -7.1, 41.11], [-3.4, -5.46, 41.1], [-1.1, -0.63, 39.55], [-3.24, -7.62, 39.56], [-4.6, -7.1, 38.77], [-4.74, -5.46, 38.75], [-2.43, -0.63, 37.19], [-4.58, -7.63, 37.22], [-5.93, -7.08, 36.44], [-6.07, -5.47, 36.44], [-1.09, -0.63, 34.77], [-3.25, -7.62, 34.88], [-4.6, -6.97, 34.25], [-4.74, -5.47, 34.14]], "relaxed_positions_A": [[-4.0, -6.73, 7.11], [-4.0, -0.9, 9.12], [-6.01, -6.86, 9.32], [-5.99, -4.19, 9.43], [-4.0, -6.89, 10.19], [-6.0, -7.03, 11.73], [-6.0, -1.13, 12.53], [-4.0, -7.09, 12.62], [-4.0, -4.44, 12.9], [-6.0, -7.22, 14.77], [-4.0, -2.17, 15.8], [-6.0, -4.94, 17.67], [-6.0, -2.3, 17.95], [-4.0, -8.26, 18.04], [-4.0, -2.33, 18.83], [-6.0, -2.55, 20.25], [-4.0, -5.25, 21.04], [-4.0, -2.59, 21.13], [-6.0, -8.57, 21.41], [-6.0, -2.72, 23.28], [-6.0, -6.29, 24.31], [-6.0, -0.44, 26.18], [-4.0, -6.42, 26.46], [-4.0, -3.76, 26.55], [-6.0, -6.5, 27.33], [-4.0, -6.82, 28.74], [-4.0, -1.02, 29.28], [-6.0, -7.01, 29.59], [-6.0, -4.43, 30.24], [-4.01, -7.53, 31.68], [-8.0, -6.73, 7.11], [-8.0, -0.9, 9.12], [-2.01, -6.86, 9.32], [-1.99, -4.19, 9.43], [-8.0, -6.89, 10.19], [-2.0, -7.03, 11.73], [-2.0, -1.13, 12.53], [-8.0, -7.09, 12.62], [-8.0, -4.44, 12.9], [-2.0, -7.22, 14.77], [-8.0, -2.17, 15.8], [-2.0, -4.94, 17.67], [-2.0, -2.3, 17.95], [-8.0, -8.26, 18.04], [-8.0, -2.33, 18.83], [-2.0, -2.55, 20.25], [-8.0, -5.25, 21.04], [-8.0, -2.59, 21.13], [-2.0, -8.57, 21.41], [-2.0, -2.72, 23.28], [-2.0, -6.29, 24.31], [-2.0, -0.44, 26.18], [-8.0, -6.42, 26.46], [-8.0, -3.76, 26.55], [-2.0, -6.47, 27.33], [-8.0, -6.82, 28.74], [-8.0, -1.0, 29.27], [-2.0, -6.98, 29.6], [-1.99, -4.41, 30.28], [-7.99, -7.54, 31.68], [-8.77, -4.77, 48.68], [-0.9, -3.3, 48.93], [-2.25, -2.76, 48.27], [-2.42, -1.13, 48.18], [-2.1, -4.89, 46.57], [-2.24, -3.28, 46.62], [-0.93, -2.76, 45.85], [-1.08, -1.12, 45.83], [-8.76, -4.91, 44.28], [-0.91, -3.28, 44.29], [-2.27, -2.75, 43.5], [-2.41, -1.12, 43.49], [-2.1, -4.91, 41.93], [-2.24, -3.28, 41.95], [-0.93, -2.75, 41.16], [-1.07, -1.12, 41.14], [-8.76, -4.91, 39.59], [-0.91, -3.28, 39.6], [-2.27, -2.75, 38.81], [-2.41, -1.12, 38.8], [-2.1, -4.91, 37.24], [-2.24, -3.27, 37.26], [-3.6, -2.73, 36.51], [-3.74, -1.12, 36.46], [-8.75, -4.9, 34.81], [-0.92, -3.26, 34.89], [-2.27, -2.6, 34.38], [-2.4, -1.13, 34.15], [-6.44, -0.46, 48.68], [-8.57, -7.61, 48.93], [-1.92, -7.08, 48.27], [-2.09, -5.44, 48.18], [-7.77, -0.58, 46.57], [-1.9, -7.59, 46.62], [-8.59, -7.07, 45.85], [-8.74, -5.44, 45.83], [-6.43, -0.59, 44.28], [-8.57, -7.59, 44.29], [-1.93, -7.06, 43.5], [-2.07, -5.43, 43.49], [-7.76, -0.59, 41.93], [-1.91, -7.59, 41.95], [-8.6, -7.06, 41.16], [-8.74, -5.43, 41.14], [-6.43, -0.59, 39.59], [-8.57, -7.59, 39.6], [-1.93, -7.06, 38.81], [-2.07, -5.43, 38.8], [-7.76, -0.6, 37.24], [-1.91, -7.59, 37.26], [-3.27, -7.04, 36.51], [-3.4, -5.43, 36.47], [-6.42, -0.59, 34.81], [-8.58, -7.58, 34.91], [-1.94, -6.91, 34.4], [-2.07, -5.45, 34.15], [-6.11, -4.77, 48.68], [-6.23, -3.3, 48.93], [-7.58, -2.76, 48.27], [-7.75, -1.13, 48.18], [-7.43, -4.89, 46.57], [-7.57, -3.28, 46.62], [-6.26, -2.76, 45.85], [-6.41, -1.12, 45.83], [-6.1, -4.91, 44.28], [-6.24, -3.28, 44.29], [-7.6, -2.75, 43.5], [-7.74, -1.12, 43.49], [-7.43, -4.91, 41.93], [-7.57, -3.28, 41.95], [-6.26, -2.75, 41.16], [-6.41, -1.12, 41.14], [-6.1, -4.91, 39.59], [-6.24, -3.28, 39.6], [-7.6, -2.75, 38.81], [-7.74, -1.12, 38.8], [-7.43, -4.91, 37.24], [-7.58, -3.27, 37.26], [-0.94, -2.73, 36.51], [-1.07, -1.12, 36.46], [-6.09, -4.9, 34.81], [-6.25, -3.26, 34.89], [-7.6, -2.6, 34.38], [-7.73, -1.13, 34.14], [-3.77, -0.46, 48.68], [-5.9, -7.61, 48.93], [-7.25, -7.08, 48.27], [-7.42, -5.44, 48.18], [-5.1, -0.58, 46.57], [-7.24, -7.59, 46.62], [-5.93, -7.07, 45.85], [-6.08, -5.44, 45.83], [-3.77, -0.59, 44.28], [-5.91, -7.59, 44.29], [-7.26, -7.06, 43.5], [-7.41, -5.43, 43.49], [-5.1, -0.59, 41.93], [-7.24, -7.59, 41.95], [-5.93, -7.06, 41.16], [-6.07, -5.43, 41.14], [-3.77, -0.59, 39.59], [-5.91, -7.59, 39.6], [-7.26, -7.06, 38.81], [-7.41, -5.43, 38.8], [-5.09, -0.6, 37.24], [-7.24, -7.59, 37.26], [-8.6, -7.04, 36.51], [-8.74, -5.43, 36.47], [-3.75, -0.59, 34.8], [-5.92, -7.58, 34.88], [-7.28, -6.91, 34.37], [-7.4, -5.43, 34.16], [-3.44, -4.77, 48.68], [-3.57, -3.3, 48.93], [-4.92, -2.76, 48.27], [-5.09, -1.13, 48.18], [-4.77, -4.89, 46.57], [-4.9, -3.28, 46.62], [-3.6, -2.76, 45.85], [-3.74, -1.12, 45.83], [-3.43, -4.91, 44.28], [-3.57, -3.28, 44.29], [-4.93, -2.75, 43.5], [-5.07, -1.12, 43.49], [-4.76, -4.91, 41.93], [-4.91, -3.28, 41.95], [-3.6, -2.75, 41.16], [-3.74, -1.12, 41.14], [-3.43, -4.91, 39.59], [-3.57, -3.28, 39.6], [-4.93, -2.75, 38.81], [-5.07, -1.12, 38.8], [-4.76, -4.91, 37.24], [-4.91, -3.27, 37.26], [-6.27, -2.73, 36.51], [-6.4, -1.12, 36.46], [-3.42, -4.9, 34.81], [-3.59, -3.27, 34.89], [-4.94, -2.6, 34.38], [-5.07, -1.13, 34.14], [-1.11, -0.46, 48.68], [-3.23, -7.61, 48.93], [-4.58, -7.08, 48.27], [-4.75, -5.44, 48.18], [-2.44, -0.58, 46.57], [-4.57, -7.59, 46.62], [-3.26, -7.07, 45.85], [-3.41, -5.44, 45.83], [-1.1, -0.59, 44.28], [-3.24, -7.59, 44.29], [-4.6, -7.06, 43.5], [-4.74, -5.43, 43.49], [-2.43, -0.59, 41.93], [-4.57, -7.59, 41.95], [-3.27, -7.06, 41.16], [-3.41, -5.43, 41.14], [-1.1, -0.59, 39.59], [-3.24, -7.59, 39.6], [-4.6, -7.06, 38.81], [-4.74, -5.43, 38.8], [-2.43, -0.6, 37.24], [-4.58, -7.58, 37.26], [-5.93, -7.04, 36.5], [-6.07, -5.43, 36.47], [-1.08, -0.59, 34.81], [-3.25, -7.58, 34.9], [-4.6, -6.91, 34.36], [-4.74, -5.43, 34.16]], "largest_force_eV_per_A": 0.047}, "run_times": ["structure search with the learned potential PET-MAD and D3 (228 atoms): 586 s on 16 vCPUs (AMD EPYC).", "r²SCAN+rVV10 potentials and edges of a bulk crystal in our DFT code (10 atoms): 23 s on 16 vCPUs (AMD EPYC).", "HSE06 band edges of a bulk crystal in our DFT code (10 atoms): 39 s on 16 vCPUs (AMD EPYC).", "r²SCAN+rVV10 potentials and edges of a bulk crystal in our DFT code (4 atoms): 3 s on 16 vCPUs (AMD EPYC).", "HSE06 band edges of a bulk crystal in our DFT code (4 atoms): 4 s on 16 vCPUs (AMD EPYC).", "r²SCAN+rVV10 relaxation of a slab in our DFT code, 2 runs (60 to 228 atoms): 401 to 2,435 s each on 16 vCPUs (Intel Xeon).", "r²SCAN+rVV10 single point of a slab in our DFT code, 2 runs (60 to 228 atoms): 261 to 3,422 s each on 16 vCPUs (Intel Xeon).", "r²SCAN+rVV10 relaxation of a slab in our DFT code (168 atoms): 130 s on 16 vCPUs (Intel Xeon).", "r²SCAN+rVV10 single point of a slab in our DFT code (168 atoms): 152 s on 16 vCPUs (Intel Xeon)."]}